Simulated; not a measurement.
{"formula": "RaAcAgS3", "space_group": "C2/m", "property": "effective masses", "method": {"name": "r²SCAN+rVV10 without spin–orbit coupling or phonons, as the bare bands' conductivity masses, averaged over each edge's carriers at 300 K", "program": "The DFT code and BoltzTraP2 26.3.1", "known_error": "In our tests against HSE06 with spin–orbit coupling, r²SCAN's mean masses were 8% off for the electrons of 12 semiconductors and 13% off for the holes of nine, which were mostly too light."}, "notes": ["A carrier's mass is the harmonic mean over directions.", "The distance to the next band is the least at one k-point, among the states within 0.1 eV of the edge.", "Spin–orbit coupling on its heavy atoms can change the masses markedly.", "The remaining notes are on the crystal's structure and ground state.", "Nearly all the compounds of Ra from which the hull is built are copies of like elements' compounds, so a missing competing phase is likelier than usual.", "r²SCAN+rVV10 puts Cu's and Ag's filled d levels too high, so such a compound's gap is typically 0.6 to 1.1 eV too narrow, and can close."], "values": {"electron_mass_mₑ": 0.29, "electron_masses_by_direction_mₑ": {"along b": 0.27, "at 5° from the normal to the ab plane": 0.28, "at 5° from a": 0.31}, "electron_density_of_states_mass_mₑ": 0.27, "effective_density_of_conduction_states_at_300_K_per_cm3": 3.6e+18, "conduction_bottom_at": "Γ", "distance_to_the_next_conduction_band_eV": 0.48, "hole_mass_mₑ": 1.1, "hole_masses_by_direction_mₑ": {"along b": 0.62, "along c": 0.87, "normal to the bc plane": 10}, "hole_density_of_states_mass_mₑ": 2.0, "effective_density_of_valence_states_at_300_K_per_cm3": 7.2e+19, "valence_top_at": "Γ", "distance_to_the_next_valence_band_eV": 0.15}, "structure": {"cell": {"a": 18.574, "b": 4.333, "c": 8.783, "beta": 104.23}, "sites": [["Ag", "4i", 0.0203, 0, 0.7103], ["Ra", "4i", 0.3687, 0, 0.9316], ["Ac", "4i", 0.3374, 0, 0.4144], ["S", "2a", 0, 0, 0], ["S", "2d", 0, 0.5, 0.5], ["S", "4i", 0.1719, 0, 0.3585], ["S", "4i", 0.1729, 0, 0.8187]], "relaxed_in": "r²SCAN+rVV10", "starting_structure": "a guess, made by putting other elements into another crystal's structure, with its cell estimated from like compounds, by learned potentials and a fit to DFT's volumes"}, "ground_state": {"method": "r²SCAN+rVV10", "program": "dft", "energy_above_hull_meV_per_atom": 44, "magnetic_order": "none"}, "run_times": {"this_property": ["r²SCAN+rVV10 single point with band energies, 6 runs (12 atoms, 36 k-points): from 11 s (bands at 80 k-points) to 61 s (bands at 50 k-points) on 16 vCPUs, summing to 2.9 min.", "BoltzTraP2, band interpolation and Boltzmann transport (12 atoms, 4 bands, 649 irreducible k-points): 22 s on 4 vCPUs (AMD EPYC).", "Together these used 48 vCPU-minutes."]}}